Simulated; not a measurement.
{"formula": "Na4VSe4", "space_group": "P4_2/nmc", "property": "magnetic ground state among collinear orders", "method": {"name": "r²SCAN+rVV10", "program": "dft", "known_error": "On metals of V to Ni other than oxides and halides in our tests, it told rightly whether a magnet has a net moment or is an antiferromagnet in 82 of 96, made strong magnets' net moments 14% too large on average, and gave moments to 13 of 22 that have no magnetic order. Its competing phases and elements may have used any of our builds. Put on one zero, their energies agreed within 0.13 meV per atom in nine of ten, but about one magnetic run in fifty ended in another state."}, "notes": ["The moments are spins alone, and a site's is that within a sphere whose radius is about 0.4 of its atom's shortest bond.", "The polarisation is averaged over about 0.1 eV.", "r²SCAN+rVV10 can give a metal moments that are too large, or that the real one lacks, and can choose the wrong order."], "caution": "Some of these results are doubtful; see the notes after them.", "values": {"magnetic_order": "ferromagnetic", "kind_of_order_is_decided_in_this_method": false, "net_moment_μB_per_formula_unit": 1.0, "magnetisation_T": 0.052, "site_moments_μB": {"V": 0.98}, "spin_polarisation_at_fermi_level_percent": 100, "whole_band_gap_of_the_insulating_spin_eV": 2.03, "list_of_orders": [{"order": "parallel spins", "energy_meV_per_magnetic_atom": 0}, {"order": "spins opposed in none of the V–V pairs at 6.49 Å and half at 6.71 Å", "energy_meV_per_magnetic_atom": 0.1}, {"order": "spins opposed in all of the V–V pairs at 6.49 Å and half at 6.71 Å", "energy_meV_per_magnetic_atom": 1.3}, {"order": "spins opposed in none of the V–V pairs at 6.49 Å and all at 6.71 Å", "energy_meV_per_magnetic_atom": 1.3}]}, "structure": {"origin_choice": 2, "cell": {"a": 8.305, "c": 6.493}, "sites": [["Na", "8g", 0.25, 0.0215, 0.595], ["V", "2a", 0.75, 0.25, 0.75], ["Se", "8g", 0.25, 0.5196, 0.0446]], "relaxed_in": "r²SCAN+rVV10", "starting_structure": "a guess, made by putting other elements into another crystal's structure, and relaxing or resizing it with learned potentials"}, "ground_state": {"method": "r²SCAN+rVV10", "program": "dft", "energy_above_hull_meV_per_atom": 7}, "notes_on_the_results": {"notes": ["By their coarse meshes of k-points, the list's energies can be several meV off.", "The magnetic order is undecided, since the lowest states are too close to rank with confidence. One of them has opposed spins and no net moment, and the values are for another.", "This is the lowest state found from five collinear starts. The list's distances and energies, per V, are from rougher runs with fewer k-points, on the structure relaxed from parallel spins. With the full k-points, and relaxed only where that promised a gain, the best other state lies 0.1 meV per V higher. The list leaves out the state without moments, which lies at +452.", "The V ions lie on a symmetry axis and, by a rough count from the net moment, may have their d level partly filled, and no run started from a Jahn–Teller distortion that alternates from ion to ion. So r²SCAN+rVV10 could have missed a gap that needs such a distortion, or an order of the orbitals or charges.", "It is a half-metal, with its gap in the minority spin.", "The ground state's bands, in r²SCAN+rVV10, touch or overlap only slightly, and that functional can close a real gap."]}}